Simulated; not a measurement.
{"series": "S replaced by X (2.9 per nm², or 1/4 for each (1×1) cell of the unreconstructed face), on a monolayer of MoS₂", "what_changes": "the halogen X", "about": "These values are gathered from the members' own records, and the series may have further members that aren't given here. A pair of members is compared in the methods that have both. The methods disagree on it if two put it in opposite orders, each by more than any stated margin, and it's otherwise too close to tell if one is within that margin. Signs are counted likewise. A percentage is null where the mean size is within the margin. Agreement between methods doesn't show that they're right.", "quantities": [{"quantity": "the mean energy of S(surface) + HX(g) + 1/2 H₂(g) → X(surface) + H₂S(g), in eV", "methods_and_checks": ["r²SCAN+rVV10, on the lowest structures that a search on learned potentials and DFT's relaxations found. A mean or a change counts from the starting surface. RPBE, rev-vdW-DF2 and HSE06 are single points on the r²SCAN+rVV10 structures and lattice, and of those only rev-vdW-DF2 has dispersion. The cell keeps the untreated lattice, so a modified layer can be strained. Energies have no zero-point, thermal or spin–orbit terms, and none is a barrier. These values haven't been checked against measurements."], "members": [{"member": "F", "note": "The added atoms lie on the surface, and break none of its back bonds.", "r²SCAN+rVV10": 1.97, "RPBE": 1.86, "rev-vdW-DF2": 2.13, "HSE06": 2.13}, {"member": "Cl", "note": "The added atoms lie on the surface, and break none of its back bonds.", "r²SCAN+rVV10": 1.66, "RPBE": 1.75, "rev-vdW-DF2": 1.73, "HSE06": 1.72}], "agreement": {"margin": 0.03, "all methods": {"on_each_member's_sign": {"agree": 2, "disagree": 0}, "on_each_pair's_order": {"agree": 1, "disagree": 0}}, "RPBE against r²SCAN+rVV10": {"on_each_member's_sign": {"agree": 2, "disagree": 0}, "on_each_pair's_order": {"agree": 1, "disagree": 0}, "mean_difference": -0.01, "mean_absolute_difference_as_percent_of_the_mean_size": 5.5, "mean_absolute_difference_in_changes_between_members_as_percent_of_their_mean_size": 64.5}, "rev-vdW-DF2 against r²SCAN+rVV10": {"on_each_member's_sign": {"agree": 2, "disagree": 0}, "on_each_pair's_order": {"agree": 1, "disagree": 0}, "mean_difference": 0.115, "mean_absolute_difference_as_percent_of_the_mean_size": 6.3, "mean_absolute_difference_in_changes_between_members_as_percent_of_their_mean_size": 29.0}, "HSE06 against r²SCAN+rVV10": {"on_each_member's_sign": {"agree": 2, "disagree": 0}, "on_each_pair's_order": {"agree": 1, "disagree": 0}, "mean_difference": 0.11, "mean_absolute_difference_as_percent_of_the_mean_size": 6.1, "mean_absolute_difference_in_changes_between_members_as_percent_of_their_mean_size": 32.3}}}, {"quantity": "the rise of the vacuum level over the slab's inside, in eV", "methods_and_checks": ["r²SCAN+rVV10, on the lowest structures that a search on learned potentials and DFT's relaxations found. A mean or a change counts from the starting surface. RPBE, rev-vdW-DF2 and HSE06 are single points on the r²SCAN+rVV10 structures and lattice, and of those only rev-vdW-DF2 has dispersion. The cell keeps the untreated lattice, so a modified layer can be strained. Energies have no zero-point, thermal or spin–orbit terms, and none is a barrier. These values haven't been checked against measurements."], "members": [{"member": "F", "r²SCAN+rVV10": 0.12, "RPBE": 0.12, "rev-vdW-DF2": 0.12, "HSE06": 0.13}, {"member": "Cl", "r²SCAN+rVV10": -0.13, "RPBE": -0.13, "rev-vdW-DF2": -0.12, "HSE06": -0.12}], "agreement": {"margin": 0.03, "all methods": {"on_each_member's_sign": {"agree": 2, "disagree": 0}, "on_each_pair's_order": {"agree": 1, "disagree": 0}}, "RPBE against r²SCAN+rVV10": {"on_each_member's_sign": {"agree": 2, "disagree": 0}, "on_each_pair's_order": {"agree": 1, "disagree": 0}, "mean_difference": 0.0, "mean_absolute_difference_as_percent_of_the_mean_size": 0.0, "mean_absolute_difference_in_changes_between_members_as_percent_of_their_mean_size": 0.0}, "rev-vdW-DF2 against r²SCAN+rVV10": {"on_each_member's_sign": {"agree": 2, "disagree": 0}, "on_each_pair's_order": {"agree": 1, "disagree": 0}, "mean_difference": 0.005, "mean_absolute_difference_as_percent_of_the_mean_size": 4.0, "mean_absolute_difference_in_changes_between_members_as_percent_of_their_mean_size": 4.0}, "HSE06 against r²SCAN+rVV10": {"on_each_member's_sign": {"agree": 2, "disagree": 0}, "on_each_pair's_order": {"agree": 1, "disagree": 0}, "mean_difference": 0.01, "mean_absolute_difference_as_percent_of_the_mean_size": 8.0, "mean_absolute_difference_in_changes_between_members_as_percent_of_their_mean_size": 0.0}}}]}